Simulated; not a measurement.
{"series": "Selective deposition: HfI₄ [hafnium tetraiodide] on a layer of hexyne [3-hexyne] on each surface", "what_changes": "the surface", "about": "These values are gathered from the members' own records, and the series may have further members that aren't given here. A pair of members is compared in the methods that have both. The methods disagree on it if two put it in opposite orders, each by more than any stated margin, and it's otherwise too close to tell if one is within that margin. Signs are counted likewise. A percentage is null where the mean size is within the margin. Agreement between methods doesn't show that they're right.", "quantities": [{"quantity": "the whole precursor's adsorption energy on the full layer, in eV", "methods_and_checks": ["Plane-wave PAW DFT on slabs in the DFT code. Learned potentials proposed the structures, r²SCAN+rVV10 converged them, and any other method is a single point on those. Energies have no zero-point terms. Each member has the fastest of its searched reactions, by transition-state theory at 250 °C and 10 Pa, so the sort can change along the series. A product can fall back until its by-product leaves, or until a further step uses it up, which is assumed to take a second. An H atom that splits off an arriving molecule on a metal is assumed not to return. The layer is one packing in a small periodic cell, on an ideal slab, and a missing molecule repeats in every cell. A real layer has a range of gaps, and boundaries and dirt, and can spread aside to make room. A co-reactant can also change it, as by hydrolysing a silane's remaining ligands. So these numbers don't say whether a real film grows. No barrier in a layer has been checked against a measurement. Forty cases on layers were searched again, from another seed and with twice the effort. In r²SCAN+rVV10, 76 bound states moved by 0.06 eV on average (5% of the binding), and three were lower by 0.2 to 0.9 eV. 126 reactions' tops moved by 0.15 eV (13% of their mean distance from the gas's level): 12 were lower by 0.2 to 1.3 eV, and 14 higher by 0.2 to 1.0. So the fastest rate at 250 °C moved over a hundredfold on 17 of 75 faces. Both searches share their potentials and their rules for sites, and can miss the same path. These are calculated steps on ideal slabs, and no forecast of whether or where a film grows, even where the methods agree. A rule that we built on such steps called 22 of 50 published cases of selective deposition rightly (44%), where always saying “no selectivity” gets 25."], "members": [{"member": "bare Cu(111)", "r²SCAN+rVV10": -1.37, "rev-vdW-DF2": -1.05, "optB88-vdW": -1.3}, {"member": "bare Ru(0001)", "r²SCAN+rVV10": -0.59, "rev-vdW-DF2": -0.51, "optB88-vdW": -0.73}, {"member": "bare W(110)", "r²SCAN+rVV10": -0.6, "rev-vdW-DF2": -0.52, "optB88-vdW": -0.73}], "agreement": {"margin": 0.1, "all methods": {"on_each_member's_sign": {"agree": 3, "disagree": 0}, "on_each_pair's_order": {"agree": 2, "disagree": 0, "too_close_to_tell": 1}}, "rev-vdW-DF2 against r²SCAN+rVV10": {"on_each_member's_sign": {"agree": 3, "disagree": 0}, "on_each_pair's_order": {"agree": 2, "disagree": 0, "too_close_to_tell": 1}, "mean_difference": 0.16, "mean_absolute_difference_as_percent_of_the_mean_size": 18.8, "mean_absolute_difference_in_changes_between_members_as_percent_of_their_mean_size": 30.8}, "optB88-vdW against r²SCAN+rVV10": {"on_each_member's_sign": {"agree": 3, "disagree": 0}, "on_each_pair's_order": {"agree": 2, "disagree": 0, "too_close_to_tell": 1}, "mean_difference": -0.0667, "mean_absolute_difference_as_percent_of_the_mean_size": 13.3, "mean_absolute_difference_in_changes_between_members_as_percent_of_their_mean_size": 26.9}}}, {"quantity": "the whole precursor's adsorption energy on the layer with one molecule missing, in eV", "methods_and_checks": ["Plane-wave PAW DFT on slabs in the DFT code. Learned potentials proposed the structures, r²SCAN+rVV10 converged them, and any other method is a single point on those. Energies have no zero-point terms. Each member has the fastest of its searched reactions, by transition-state theory at 250 °C and 10 Pa, so the sort can change along the series. A product can fall back until its by-product leaves, or until a further step uses it up, which is assumed to take a second. An H atom that splits off an arriving molecule on a metal is assumed not to return. The layer is one packing in a small periodic cell, on an ideal slab, and a missing molecule repeats in every cell. A real layer has a range of gaps, and boundaries and dirt, and can spread aside to make room. A co-reactant can also change it, as by hydrolysing a silane's remaining ligands. So these numbers don't say whether a real film grows. No barrier in a layer has been checked against a measurement. Forty cases on layers were searched again, from another seed and with twice the effort. In r²SCAN+rVV10, 76 bound states moved by 0.06 eV on average (5% of the binding), and three were lower by 0.2 to 0.9 eV. 126 reactions' tops moved by 0.15 eV (13% of their mean distance from the gas's level): 12 were lower by 0.2 to 1.3 eV, and 14 higher by 0.2 to 1.0. So the fastest rate at 250 °C moved over a hundredfold on 17 of 75 faces. Both searches share their potentials and their rules for sites, and can miss the same path. These are calculated steps on ideal slabs, and no forecast of whether or where a film grows, even where the methods agree. A rule that we built on such steps called 22 of 50 published cases of selective deposition rightly (44%), where always saying “no selectivity” gets 25."], "members": [{"member": "bare Cu(111)", "r²SCAN+rVV10": -2.72, "rev-vdW-DF2": -2.18, "optB88-vdW": -2.21}, {"member": "bare Ru(0001)", "note": "It binds more strongly beyond a barrier to its entry.", "r²SCAN+rVV10": -0.56, "rev-vdW-DF2": -0.47, "optB88-vdW": -0.66}, {"member": "bare W(110)", "r²SCAN+rVV10": -0.88, "rev-vdW-DF2": -0.74, "optB88-vdW": -0.96}], "agreement": {"margin": 0.1, "all methods": {"on_each_member's_sign": {"agree": 3, "disagree": 0}, "on_each_pair's_order": {"agree": 3, "disagree": 0}}, "rev-vdW-DF2 against r²SCAN+rVV10": {"on_each_member's_sign": {"agree": 3, "disagree": 0}, "on_each_pair's_order": {"agree": 3, "disagree": 0}, "mean_difference": 0.257, "mean_absolute_difference_as_percent_of_the_mean_size": 18.5, "mean_absolute_difference_in_changes_between_members_as_percent_of_their_mean_size": 20.8}, "optB88-vdW against r²SCAN+rVV10": {"on_each_member's_sign": {"agree": 3, "disagree": 0}, "on_each_pair's_order": {"agree": 3, "disagree": 0}, "mean_difference": 0.11, "mean_absolute_difference_as_percent_of_the_mean_size": 16.6, "mean_absolute_difference_in_changes_between_members_as_percent_of_their_mean_size": 28.2}}}, {"quantity": "the energy of the fastest reaction's top on the layer with one molecule missing, from the reactants, in eV", "methods_and_checks": ["Plane-wave PAW DFT on slabs in the DFT code. Learned potentials proposed the structures, r²SCAN+rVV10 converged them, and any other method is a single point on those. Energies have no zero-point terms. Each member has the fastest of its searched reactions, by transition-state theory at 250 °C and 10 Pa, so the sort can change along the series. A product can fall back until its by-product leaves, or until a further step uses it up, which is assumed to take a second. An H atom that splits off an arriving molecule on a metal is assumed not to return. The layer is one packing in a small periodic cell, on an ideal slab, and a missing molecule repeats in every cell. A real layer has a range of gaps, and boundaries and dirt, and can spread aside to make room. A co-reactant can also change it, as by hydrolysing a silane's remaining ligands. So these numbers don't say whether a real film grows. No barrier in a layer has been checked against a measurement. Forty cases on layers were searched again, from another seed and with twice the effort. In r²SCAN+rVV10, 76 bound states moved by 0.06 eV on average (5% of the binding), and three were lower by 0.2 to 0.9 eV. 126 reactions' tops moved by 0.15 eV (13% of their mean distance from the gas's level): 12 were lower by 0.2 to 1.3 eV, and 14 higher by 0.2 to 1.0. So the fastest rate at 250 °C moved over a hundredfold on 17 of 75 faces. Both searches share their potentials and their rules for sites, and can miss the same path. These are calculated steps on ideal slabs, and no forecast of whether or where a film grows, even where the methods agree. A rule that we built on such steps called 22 of 50 published cases of selective deposition rightly (44%), where always saying “no selectivity” gets 25."], "members": [{"member": "bare Cu(111)", "note": "HfI₄ → HfI₃* + I*. Somewhere on its path inhibitors have moved across the face, with no barrier calculated for that.", "r²SCAN+rVV10": -2.63, "rev-vdW-DF2": -2.11, "optB88-vdW": -2.16}, {"member": "bare Ru(0001)", "note": "HfI₄ → HfI₄*, between the inhibitors. Its top is a constrained structure, and no saddle. Somewhere on its path inhibitors have moved across the face, with no barrier calculated for that.", "r²SCAN+rVV10": -0.23, "rev-vdW-DF2": 0.0, "optB88-vdW": -0.2}, {"member": "bare W(110)", "note": "HfI₄ → HfI₃* + I*.", "r²SCAN+rVV10": -2.41, "rev-vdW-DF2": -1.98, "optB88-vdW": -1.75}], "agreement": {"margin": 0.1, "all methods": {"on_each_member's_sign": {"agree": 2, "disagree": 0, "too_close_to_tell": 1}, "on_each_pair's_order": {"agree": 3, "disagree": 0}}, "rev-vdW-DF2 against r²SCAN+rVV10": {"on_each_member's_sign": {"agree": 2, "disagree": 0, "too_close_to_tell": 1}, "on_each_pair's_order": {"agree": 3, "disagree": 0}, "mean_difference": 0.393, "mean_absolute_difference_as_percent_of_the_mean_size": 22.4, "mean_absolute_difference_in_changes_between_members_as_percent_of_their_mean_size": 12.1}, "optB88-vdW against r²SCAN+rVV10": {"on_each_member's_sign": {"agree": 3, "disagree": 0}, "on_each_pair's_order": {"agree": 3, "disagree": 0}, "mean_difference": 0.387, "mean_absolute_difference_as_percent_of_the_mean_size": 22.0, "mean_absolute_difference_in_changes_between_members_as_percent_of_their_mean_size": 26.3}}}]}